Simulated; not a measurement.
{"material": "P6₃/mcm Zr₅Ge₃(10-10) on Pnma Sb₂Se₃(100)", "family": "metals on semiconductors and insulators", "design": {"substrate": "Sb2Se3", "film": "Zr5Ge3", "fit": 1}, "method": "One abrupt interface between two stoichiometric slabs in vacuum, at 0 K, with the film strained to the substrate. Indices are on the axes of each space group's standard setting. Each crystal was relaxed beforehand in r²SCAN+rVV10 in VASP. The learned potential PET-MAD ranked its faces and endings, and with D3 chose the arrangement, and but for magnetic metals and some other magnets set the film's thinning and inner displacements and each slab's far face, which DFT holds as they are. r²SCAN+rVV10 in our DFT code (PAW, 480 eV, dipole correction) relaxed up to 6 Å on each side of the interface, and the same atoms of each slab alone, for up to three pairs of endings. The values are those of the pair with the highest work of separation less the cost of its two cuts, which is the potential's less what the bare slabs gain in DFT. Band edges are those of the unstrained bulk crystals in HSE06, plus any spin–orbit shift from r²SCAN in VASP, lined up by the atoms' potentials in each slab's middle, and followed to the interface along any field there.", "check_against_measurements": {"summary": "The barriers were compared with published measurements on 249 pairs, whatever face was measured and with a pair's two barriers related by its measured gap, and were 0.45 eV off for electrons and 0.53 for holes (root mean square), with the largest misses on wide gaps. Their differences between two substrates under one metal beat predicting none, though for electrons only narrowly without the gaps of over 5 eV, but those between two metals on one substrate didn't: they were 0.44 eV off against 0.38, though 70% of those measured at 0.2 eV or more had the right sign. The works were compared with those of 62 pairs, mostly from liquid drops on ceramics or glass and then raised by 28% (the median by which the solid metals' calculated surface energies exceed their liquids' measured surface tensions), and were 0.76 J/m² too high on average, most of all on nitrides, SiC and diamond, and their differences were worse than predicting none (1.04 against 0.54 J/m²). The dipole is unchecked. Where two metals' barriers were calculated to differ by 0.65 eV or more, the measured difference was typically a third of that, so a ranking of metals is the calculation's, and may not hold in real contacts. The 25 electron barriers that were calculated at 0.6 eV or less, with 1.5 eV or more for holes, were 0.5 eV too low on average. About a fifth of the library was added after this comparison: most of its magnets, ordered alloys and semimetals, every crystal of over 24 atoms, and those with Pr, Nd or a noble gas. Eleven electron barriers with those metals, seven of them Cr's, were then 0.77 eV off, or 0.43 without Cr on BN, which was 2.2 eV too low. Three more were stopped unfinished.", "properties": {"electron barrier": {"bar": "missed, with an error in a change of substrate of 0.63 eV, against a bar of 0.40 and 1.31 for predicting no change", "least_change_taken_as_resolved": "0.65 eV"}, "hole barrier": {"bar": "missed, with an error in a change of substrate of 0.80 eV, against a bar of 0.40 and 1.71 for predicting no change", "least_change_taken_as_resolved": "0.8 eV"}}, "failed": {"a barrier's change between two metals on one substrate": "an error of 0.44 eV, against a bar of 0.40 and 0.38 for predicting no change", "work of separation": "an error in a change of 1.04 J/m², against a bar of 0.45 and 0.54 for predicting no change"}}, "known_limit": "Against measurements of liquid metals on crystals with a gap, this method's works of separation did worse than predicting no change. They are those of ideal, clean faces, and can be many times the measured ones, above all on diamond, SiC and nitrides.", "warnings": ["Nothing tests how far the two crystals would react in time, or whether this interface could be grown. Other faces, endings or oxygen contents can give very different values."], "caution": "Some of these results are doubtful; see the notes after them.", "substrate": {"formula": "Sb2Se3", "space_group": "Pnma", "lattice_lengths_A": [11.993, 3.991, 11.636], "face": "(100)", "cells_in_the_ending": 1, "outer_planes_before_relaxing": "Se, SbSe at 0.9 Å, SbSe at 2.0 Å, SbSe at 3.0 Å", "on_the_relaxed_bare_face": "each element's outermost atom lies at a depth of 0.0 Å for Se and 0.9 Å for Sb", "hse06_gap_eV": 1.34, "r2scan_rvv10_gap_without_spin_orbit_coupling_eV": 1.12, "spin_orbit_coupling_included": true, "bare_ionisation_energy_eV": 5.48, "bare_electron_affinity_eV": 4.13}, "film": {"formula": "Zr5Ge3", "space_group": "P6_3/mcm", "lattice_lengths_A": [8.062, 8.062, 5.594], "face": "(10-10)", "cells_in_the_ending": 1, "outer_planes_before_relaxing": "Zr₂, Zr₂ at 0.6 Å, Ge₂ at 0.9 Å, Ge₂ at 2.5 Å", "on_the_relaxed_bare_face": "each element's outermost atom lies at a depth of 0.0 Å for Zr and 0.4 Å for Ge", "note": "The lattice lengths are the unstrained crystal's, and the bare levels the strained film's.", "bare_work_function_eV": 3.5}, "fit": "2 cells of Zr₅Ge₃(10-10) on 2 of Sb₂Se₃(100), with [1-210] along [010], in 92.9 Å² and 144 atoms; the film is strained by +4.0% and −1.0% in the plane and −0.5% along its normal", "values": {"electron_barrier_eV": 0.53, "hole_barrier_eV": 0.81, "work_of_separation_J_per_m2": 2.79, "shortest_distance_across_A": 2.61, "interface_dipole_eV": -1.16}, "standard_errors": {}, "definitions": {"electron_barrier_eV": "The substrate's conduction edge less the Fermi level.", "hole_barrier_eV": "The Fermi level less the substrate's valence edge.", "work_of_separation_J_per_m2": "The energy to part the interface into two relaxed slabs, with the film still strained.", "shortest_distance_across_A": "The shortest distance between an atom of the substrate and one of the film.", "interface_dipole_eV": "How far joining raises the film's levels against the substrate's, from where a common vacuum level puts them."}, "search": ["the learned potential PET-MAD, with D3's dispersion, relaxed 30 placings of 3 pairs of endings, and has a work of separation of 2.75 J/m² for this one", "Sb₂Se₃ ends, before relaxing and in one cell of its face, in Se, SbSe at 0.9 Å, SbSe at 2.0 Å, SbSe at 3.0 Å", "Zr₅Ge₃ ends, before relaxing and in one cell of its face, in Zr₂, Zr₂ at 0.6 Å, Ge₂ at 0.9 Å, Ge₂ at 2.5 Å"], "other_endings": ["in the same DFT with Zr₅Ge₃ ending in Ge₂, Zr₂ at 0.4 Å, Zr₂ at 0.9 Å, Zr₂Ge₂ at 2.7 Å, which ranks 1.13 J/m² behind: electron barrier 0.48 eV, hole barrier 0.86 eV, dipole −0.22 eV and work of separation 1.66 J/m², with a bare work function of 4.39 eV for Zr₅Ge₃ and Ge–Sb nearest across (its joined cell's furthest atom, of Se, moved 4.06 Å; less sure, for a rearranged joined cell and the start of a reaction or of mixing)", "in the same DFT with Zr₅Ge₃ ending in Zr₂Ge₂, Zr₂ at 1.8 Å, Zr₂ at 2.3 Å, Ge₂ at 2.7 Å, which ranks 1.14 J/m² behind: electron barrier 0.88 eV, hole barrier 0.46 eV, dipole −1.28 eV and work of separation 1.70 J/m², with a bare work function of 3.73 eV for Zr₅Ge₃ and Ge–Se nearest across (its joined cell's furthest atom, of Se, moved 3.03 Å; less sure, for a rearranged joined cell and the start of a reaction or of mixing)"], "bonding": "shortest distance across 2.61 Å (Zr–Se, the film's atom first); contacts within 1.17 times their covalent radii and 0.7 Å of both atoms' shortest: Zr–Se 16.1 per nm² at 2.61–2.79 Å, Zr–Sb 5.4 per nm² at 2.81–3.23 Å", "structure": {"cell_A": [[7.983, 0.0, 0.0], [0.0, 11.636, 0.0], [0.0, 0.0, 50.4]], "symbols": "Se Sb Se Se Sb Sb Se Se Sb Se Se Sb Se Se Sb Sb Se Se Sb Se Se Sb Se Se Sb Sb Se Se Sb Se Se Sb Se Se Sb Sb Se Se Sb Se Se Sb Se Se Sb Sb Se Se Sb Se Se Sb Se Se Sb Sb Se Se Sb Se Se Sb Se Se Sb Sb Se Se Sb Se Se Sb Se Se Sb Sb Se Se Sb Se Zr Zr Ge Ge Zr Zr Zr Zr Ge Ge Ge Ge Zr Zr Zr Zr Zr Zr Ge Ge Zr Zr Zr Zr Ge Ge Ge Ge Zr Zr Zr Zr Zr Zr Ge Ge Zr Zr Zr Zr Ge Ge Ge Ge Zr Zr Zr Zr Zr Zr Ge Ge Zr Zr Zr Zr Ge Ge Ge Ge Zr Zr Zr Zr", "substrate_atoms": 80, "positions_from_the_learned_potential_A": [[0.99, 2.22, 6.68], [2.99, 0.53, 7.55], [2.99, 5.28, 7.49], [1.0, 10.08, 8.67], [0.99, 4.04, 8.74], [2.99, 7.88, 9.66], [2.99, 1.49, 9.93], [0.99, 6.42, 10.76], [0.99, 11.21, 11.0], [2.99, 9.39, 11.83], [1.0, 3.57, 12.78], [2.99, 5.38, 13.56], [2.99, 0.63, 13.77], [1.0, 7.3, 14.66], [1.0, 2.0, 14.94], [2.99, 9.64, 15.66], [2.99, 4.33, 15.94], [1.0, 11.0, 16.83], [1.0, 6.26, 17.04], [2.99, 8.07, 17.82], [1.0, 2.25, 18.78], [2.99, 0.44, 19.56], [2.99, 5.18, 19.77], [1.0, 10.15, 20.66], [1.0, 3.82, 20.94], [2.99, 7.81, 21.66], [2.99, 1.49, 21.94], [1.0, 6.45, 22.83], [1.0, 11.2, 23.04], [2.99, 9.39, 23.82], [0.24, 3.81, 24.76], [3.12, 6.46, 25.32], [2.88, 0.82, 25.77], [1.16, 7.08, 26.98], [0.87, 2.43, 26.7], [2.19, 9.47, 27.28], [2.3, 3.93, 29.57], [1.97, 0.74, 29.49], [0.44, 5.82, 29.74], [2.73, 8.84, 29.81], [4.99, 2.22, 6.68], [6.98, 0.53, 7.55], [6.98, 5.28, 7.49], [4.99, 10.08, 8.67], [4.98, 4.04, 8.74], [6.98, 7.88, 9.66], [6.98, 1.49, 9.93], [4.99, 6.42, 10.76], [4.98, 11.21, 11.0], [6.99, 9.39, 11.83], [4.99, 3.57, 12.78], [6.99, 5.38, 13.56], [6.99, 0.63, 13.77], [4.99, 7.3, 14.66], [4.99, 2.0, 14.94], [6.99, 9.64, 15.66], [6.99, 4.33, 15.94], [4.99, 11.0, 16.83], [4.99, 6.26, 17.04], [6.99, 8.07, 17.82], [4.99, 2.25, 18.78], [6.99, 0.44, 19.56], [6.99, 5.18, 19.77], [4.99, 10.15, 20.66], [4.99, 3.82, 20.94], [6.99, 7.81, 21.66], [6.99, 1.49, 21.94], [4.99, 6.45, 22.83], [4.99, 11.2, 23.04], [6.99, 9.39, 23.82], [4.37, 3.91, 25.88], [6.35, 5.32, 26.86], [6.96, 0.47, 26.47], [5.04, 7.6, 26.63], [4.6, 1.72, 27.5], [0.02, 10.78, 28.65], [6.87, 2.41, 30.07], [5.17, 11.18, 30.09], [5.25, 5.31, 29.73], [6.75, 8.23, 30.02], [4.25, 2.35, 43.67], [7.85, 5.26, 43.67], [7.0, 2.34, 43.72], [5.1, 5.26, 43.72], [1.07, 2.35, 42.01], [3.05, 5.26, 42.01], [6.05, 3.8, 41.4], [6.05, 0.89, 41.4], [0.5, 5.25, 41.05], [3.61, 2.34, 41.05], [7.62, 2.35, 39.51], [4.49, 5.25, 39.51], [2.06, 3.8, 39.11], [2.06, 0.89, 39.11], [7.06, 5.26, 38.56], [5.04, 2.35, 38.55], [0.08, 2.35, 36.8], [4.04, 5.26, 36.8], [2.94, 2.35, 36.8], [1.18, 5.26, 36.8], [5.07, 2.34, 35.09], [7.04, 5.26, 35.1], [2.08, 3.8, 34.47], [2.06, 0.89, 34.45], [4.51, 5.25, 34.12], [7.62, 2.35, 34.07], [3.67, 2.37, 32.61], [0.48, 5.26, 32.66], [6.06, 3.83, 32.17], [6.05, 0.92, 32.15], [3.14, 5.32, 31.67], [1.11, 2.36, 31.5], [4.25, 8.17, 43.67], [7.85, 11.08, 43.67], [7.0, 8.16, 43.72], [5.1, 11.07, 43.72], [1.07, 8.16, 42.01], [3.05, 11.08, 42.01], [6.05, 9.62, 41.4], [6.05, 6.71, 41.4], [0.5, 11.07, 41.05], [3.61, 8.16, 41.05], [7.62, 8.17, 39.51], [4.49, 11.07, 39.51], [2.06, 9.62, 39.11], [2.06, 6.71, 39.11], [7.06, 11.08, 38.56], [5.04, 8.16, 38.55], [0.08, 8.17, 36.8], [4.04, 11.07, 36.8], [2.94, 8.16, 36.8], [1.18, 11.08, 36.8], [5.06, 8.17, 35.12], [7.03, 11.08, 35.07], [2.05, 9.61, 34.48], [2.06, 6.72, 34.5], [4.48, 11.08, 34.07], [7.59, 8.19, 34.1], [3.65, 8.15, 32.64], [0.45, 11.07, 32.59], [6.04, 9.62, 32.18], [6.04, 6.71, 32.2], [3.01, 10.95, 31.53], [0.97, 8.07, 31.62]], "relaxed_positions_A": [[0.99, 2.22, 6.68], [2.99, 0.53, 7.55], [2.99, 5.28, 7.49], [1.0, 10.08, 8.67], [0.99, 4.04, 8.74], [2.99, 7.88, 9.66], [2.99, 1.49, 9.93], [0.99, 6.42, 10.76], [0.99, 11.21, 11.0], [2.99, 9.39, 11.83], [1.0, 3.57, 12.78], [2.99, 5.38, 13.56], [2.99, 0.63, 13.77], [1.0, 7.3, 14.66], [1.0, 2.0, 14.94], [2.99, 9.64, 15.66], [2.99, 4.33, 15.94], [1.0, 11.0, 16.83], [1.0, 6.26, 17.04], [2.99, 8.07, 17.82], [1.0, 2.25, 18.78], [2.99, 0.44, 19.56], [2.99, 5.18, 19.77], [1.0, 10.15, 20.66], [1.0, 3.82, 20.94], [2.99, 7.81, 21.66], [2.99, 1.49, 21.94], [1.0, 6.45, 22.83], [1.0, 11.2, 23.04], [2.99, 9.39, 23.82], [0.69, 3.57, 24.42], [3.17, 6.38, 25.36], [3.06, 0.61, 25.88], [1.15, 6.98, 27.05], [1.24, 2.52, 26.53], [2.25, 9.37, 27.34], [2.22, 3.78, 29.67], [1.92, 0.64, 29.56], [0.62, 5.82, 29.69], [2.69, 8.81, 29.89], [4.99, 2.22, 6.68], [6.98, 0.53, 7.55], [6.98, 5.28, 7.49], [4.99, 10.08, 8.67], [4.98, 4.04, 8.74], [6.98, 7.88, 9.66], [6.98, 1.49, 9.93], [4.99, 6.42, 10.76], [4.98, 11.21, 11.0], [6.99, 9.39, 11.83], [4.99, 3.57, 12.78], [6.99, 5.38, 13.56], [6.99, 0.63, 13.77], [4.99, 7.3, 14.66], [4.99, 2.0, 14.94], [6.99, 9.64, 15.66], [6.99, 4.33, 15.94], [4.99, 11.0, 16.83], [4.99, 6.26, 17.04], [6.99, 8.07, 17.82], [4.99, 2.25, 18.78], [6.99, 0.44, 19.56], [6.99, 5.18, 19.77], [4.99, 10.15, 20.66], [4.99, 3.82, 20.94], [6.99, 7.81, 21.66], [6.99, 1.49, 21.94], [4.99, 6.45, 22.83], [4.99, 11.2, 23.04], [6.99, 9.39, 23.82], [4.09, 3.93, 26.13], [6.11, 5.17, 27.28], [7.03, 0.53, 26.49], [5.11, 7.5, 26.69], [4.79, 1.47, 27.65], [0.02, 10.72, 28.55], [6.83, 2.37, 30.15], [5.15, 11.12, 30.18], [5.13, 5.33, 29.94], [6.75, 8.21, 30.16], [4.19, 2.31, 43.79], [7.79, 5.22, 43.78], [6.94, 2.3, 43.84], [5.04, 5.21, 43.84], [1.01, 2.3, 42.13], [2.99, 5.21, 42.13], [5.99, 3.75, 41.52], [5.99, 0.85, 41.52], [0.45, 5.21, 41.17], [3.56, 2.3, 41.17], [7.56, 2.3, 39.63], [4.43, 5.21, 39.63], [2.01, 3.76, 39.23], [2.0, 0.85, 39.23], [7.01, 5.21, 38.67], [4.98, 2.3, 38.67], [0.02, 2.3, 36.91], [3.98, 5.21, 36.91], [2.88, 2.3, 36.91], [1.12, 5.21, 36.91], [5.01, 2.31, 35.2], [6.99, 5.21, 35.22], [2.02, 3.75, 34.59], [2.01, 0.85, 34.58], [4.45, 5.24, 34.22], [7.57, 2.32, 34.18], [3.61, 2.33, 32.7], [0.4, 5.19, 32.76], [6.0, 3.76, 32.25], [6.0, 0.87, 32.26], [3.01, 5.21, 31.78], [1.01, 2.26, 31.64], [4.19, 8.13, 43.79], [7.79, 11.03, 43.78], [6.94, 8.12, 43.84], [5.04, 11.03, 43.84], [1.01, 8.12, 42.13], [2.99, 11.03, 42.13], [5.99, 9.57, 41.52], [5.99, 6.66, 41.52], [0.45, 11.03, 41.17], [3.56, 8.12, 41.17], [7.56, 8.12, 39.63], [4.43, 11.03, 39.63], [2.01, 9.58, 39.23], [2.0, 6.67, 39.23], [7.01, 11.03, 38.67], [4.98, 8.12, 38.67], [0.02, 8.12, 36.91], [3.98, 11.03, 36.91], [2.88, 8.12, 36.91], [1.12, 11.03, 36.91], [5.0, 8.13, 35.23], [6.98, 11.04, 35.2], [2.0, 9.57, 34.58], [1.99, 6.66, 34.6], [4.43, 11.04, 34.18], [7.54, 8.14, 34.21], [3.61, 8.1, 32.75], [0.41, 11.05, 32.71], [6.02, 9.6, 32.28], [5.99, 6.69, 32.3], [3.0, 10.88, 31.64], [0.96, 7.98, 31.74]], "largest_force_eV_per_A": 0.091}, "notes_on_the_results": {"warnings": ["The joined cell has rearranged, moving an atom of Se in Sb₂Se₃ by 3.0 Å, and another search could end elsewhere.", "The crystals have begun to react or mix, and the values include that. These atoms have lost at least half of their shortest bonds to their own crystal, and are bonded to the other: 3 Se of Sb₂Se₃ (from Sb to Zr) and 1 Sb of Sb₂Se₃ (from Se to Zr)."]}, "run_times": ["structure search with the learned potential PET-MAD and D3 (144 atoms): 424 s on 16 vCPUs (AMD EPYC).", "r²SCAN+rVV10 potentials and edges of a bulk crystal in our DFT code (20 atoms): 27 s on 16 vCPUs (AMD EPYC).", "HSE06 band edges of a bulk crystal in our DFT code (20 atoms): 43 s on 16 vCPUs (AMD EPYC).", "r²SCAN+rVV10 relaxation of a slab in our DFT code, 7 runs (64 to 144 atoms): 43 to 1,436 s each on 16 vCPUs (AMD EPYC, Intel Xeon).", "r²SCAN+rVV10 single point of a slab in our DFT code, 3 runs (144 atoms): 291 to 444 s each on 60 vCPUs (Intel Xeon).", "r²SCAN+rVV10 single point of a slab in our DFT code, 4 runs (64 to 80 atoms): 66 to 201 s each on 16 vCPUs (AMD EPYC, Intel Xeon)."]}